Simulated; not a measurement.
{"formula": "FrTe3Se", "space_group": "P-1", "property": "electric field gradients and quadrupole couplings", "method": {"name": "r²SCAN+rVV10", "program": "dft", "known_error": "In our tests on 74 crystals, 83 quadrupole couplings of various elements lay typically 10% from the measured ones, and within 25% four times in five, though small ones can be far off."}, "notes": ["The gradients are for atoms at rest. Vzz is the tensor's principal value of largest size. A site's number counts its element's sites in the structure's order.", "Spin–orbit coupling is left out, which can move the gradients at and beside Te. In our tests it moved some heavy elements' by next to nothing, and Bi's in Bi₂Se₃ by over half.", "We haven't compared a gradient at Fr with measurement, so the known error doesn't cover it.", "The remaining notes are on the crystal's structure and ground state.", "Nearly all the compounds of Fr from which the hull is built are copies of like elements' compounds, so a missing competing phase is likelier than usual.", "Without spin–orbit coupling, a narrow gap in r²SCAN+rVV10 of a compound of Sb, Te, Hg or Tl can be too wide as well as too narrow."], "values": {"sites": {"Fr": {"Vzz_1e21_V_per_m2": -9.46, "asymmetry": 0.73, "Vzz_axis": "towards a neighbouring Te"}, "Te1": {"Vzz_1e21_V_per_m2": -72.9, "asymmetry": 0.47}, "Te2": {"Vzz_1e21_V_per_m2": -92.0, "asymmetry": 0.32}, "Te3": {"Vzz_1e21_V_per_m2": 53.7, "asymmetry": 0.76}, "Se": {"Vzz_1e21_V_per_m2": 51.5, "asymmetry": 0.57}}}, "structure": {"cell": {"a": 6.78, "b": 7.873, "c": 8.254, "alpha": 86.77, "beta": 74.8, "gamma": 71.62}, "sites": [["Fr", "2i", 0.185, 0.2447, 0.2959], ["Te", "2i", 0.2242, 0.1002, 0.7975], ["Te", "2i", 0.2908, 0.5935, 0.9677], ["Te", "2i", 0.3959, 0.3713, 0.6667], ["Se", "2i", 0.1438, 0.7911, 0.2797]], "relaxed_in": "r²SCAN+rVV10", "starting_structure": "a guess, made by putting other elements into another crystal's structure, with its cell estimated from like compounds, by learned potentials and a fit to DFT's volumes"}, "ground_state": {"method": "r²SCAN+rVV10", "program": "dft", "energy_above_hull_meV_per_atom": 37, "magnetic_order": "none"}, "run_times": {"this_property": ["r²SCAN+rVV10 single point with electric field gradients (10 atoms, 120 k-points): 29 s on 16 vCPUs (Intel Xeon)."]}}